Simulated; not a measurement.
{"material": "Pnma Ni₂Ge(001) on P2/c InTaO₄(110)", "family": "metals on semiconductors and insulators", "design": {"substrate": "InTaO4", "film": "Ni2Ge", "fit": 1}, "method": "One abrupt interface between two stoichiometric slabs in vacuum, at 0 K, with the film strained to the substrate. Indices are on the axes of each space group's standard setting. Each crystal was relaxed beforehand in r²SCAN+rVV10 in VASP. The learned potential PET-MAD ranked its faces and endings, and with D3 chose the arrangement, and but for magnetic metals and some other magnets set the film's thinning and inner displacements and each slab's far face, which DFT holds as they are. r²SCAN+rVV10 in our DFT code (PAW, 480 eV, dipole correction) relaxed up to 6 Å on each side of the interface, and the same atoms of each slab alone, for up to three pairs of endings. The values are those of the pair with the highest work of separation less the cost of its two cuts, which is the potential's less what the bare slabs gain in DFT. Band edges are those of the unstrained bulk crystals in HSE06, plus any spin–orbit shift from r²SCAN in VASP, lined up by the atoms' potentials in each slab's middle, and followed to the interface along any field there.", "check_against_measurements": {"summary": "The barriers were compared with published measurements on 249 pairs, whatever face was measured and with a pair's two barriers related by its measured gap, and were 0.45 eV off for electrons and 0.53 for holes (root mean square), with the largest misses on wide gaps. Their differences between two substrates under one metal beat predicting none, though for electrons only narrowly without the gaps of over 5 eV, but those between two metals on one substrate didn't: they were 0.44 eV off against 0.38, though 70% of those measured at 0.2 eV or more had the right sign. The works were compared with those of 62 pairs, mostly from liquid drops on ceramics or glass and then raised by 28% (the median by which the solid metals' calculated surface energies exceed their liquids' measured surface tensions), and were 0.76 J/m² too high on average, most of all on nitrides, SiC and diamond, and their differences were worse than predicting none (1.04 against 0.54 J/m²). The dipole is unchecked. Where two metals' barriers were calculated to differ by 0.65 eV or more, the measured difference was typically a third of that, so a ranking of metals is the calculation's, and may not hold in real contacts. The 25 electron barriers that were calculated at 0.6 eV or less, with 1.5 eV or more for holes, were 0.5 eV too low on average. About a fifth of the library was added after this comparison: most of its magnets, ordered alloys and semimetals, every crystal of over 24 atoms, and those with Pr, Nd or a noble gas. Eleven electron barriers with those metals, seven of them Cr's, were then 0.77 eV off, or 0.43 without Cr on BN, which was 2.2 eV too low. Three more were stopped unfinished.", "properties": {"electron barrier": {"bar": "missed, with an error in a change of substrate of 0.63 eV, against a bar of 0.40 and 1.31 for predicting no change", "least_change_taken_as_resolved": "0.65 eV"}, "hole barrier": {"bar": "missed, with an error in a change of substrate of 0.80 eV, against a bar of 0.40 and 1.71 for predicting no change", "least_change_taken_as_resolved": "0.8 eV"}}, "failed": {"a barrier's change between two metals on one substrate": "an error of 0.44 eV, against a bar of 0.40 and 0.38 for predicting no change", "work of separation": "an error in a change of 1.04 J/m², against a bar of 0.45 and 0.54 for predicting no change"}}, "known_limit": "Against measurements of liquid metals on crystals with a gap, this method's works of separation did worse than predicting no change. They are those of ideal, clean faces, and can be many times the measured ones, above all on diamond, SiC and nitrides.", "warnings": ["Nothing tests how far the two crystals would react in time, or whether this interface could be grown. Other faces, endings or oxygen contents can give very different values."], "substrate": {"formula": "InTaO4", "space_group": "P2/c", "lattice_lengths_A": [4.837, 5.782, 5.162], "face": "(110)", "cells_in_the_ending": 1, "outer_planes_before_relaxing": "InTaO₂, O₂ at 0.8 Å, O₂ at 2.0 Å, InTaO₂ at 2.7 Å", "on_the_relaxed_bare_face": "each element's outermost atom lies at a depth of 0.0 Å for O, 0.6 Å for In and 0.7 Å for Ta", "hse06_gap_eV": 5.36, "r2scan_rvv10_gap_without_spin_orbit_coupling_eV": 4.31, "spin_orbit_coupling_included": true, "bare_ionisation_energy_eV": 8.13, "bare_electron_affinity_eV": 2.77}, "film": {"formula": "Ni2Ge", "space_group": "Pnma", "lattice_lengths_A": [5.055, 3.787, 7.165], "face": "(001)", "cells_in_the_ending": 1, "outer_planes_before_relaxing": "Ni, Ni at 0.6 Å, Ge at 1.3 Å, Ni at 1.7 Å", "on_the_relaxed_bare_face": "each element's outermost atom lies at a depth of 0.0 Å for Ni and 0.6 Å for Ge", "note": "The lattice lengths are the unstrained crystal's, and the bare levels the strained film's.", "bare_work_function_eV": 4.77}, "fit": "2 cells of Ni₂Ge(001) on 1 of InTaO₄(110), with [100] along [001], in 38.9 Å² and 108 atoms; the film is strained by +2.3% and −0.7% in the plane and −0.4% along its normal", "values": {"electron_barrier_eV": 1.77, "hole_barrier_eV": 3.59, "work_of_separation_J_per_m2": 1.85, "shortest_distance_across_A": 1.98, "interface_dipole_eV": 0.23}, "standard_errors": {}, "definitions": {"electron_barrier_eV": "The substrate's conduction edge less the Fermi level.", "hole_barrier_eV": "The Fermi level less the substrate's valence edge.", "work_of_separation_J_per_m2": "The energy to part the interface into two relaxed slabs, with the film still strained.", "shortest_distance_across_A": "The shortest distance between an atom of the substrate and one of the film.", "interface_dipole_eV": "How far joining raises the film's levels against the substrate's, from where a common vacuum level puts them."}, "search": ["the learned potential PET-MAD, with D3's dispersion, relaxed 48 placings of 3 pairs of endings, and has a work of separation of 1.92 J/m² for this one", "InTaO₄ ends, before relaxing and in one cell of its face, in InTaO₂, O₂ at 0.8 Å, O₂ at 2.0 Å, InTaO₂ at 2.7 Å", "Ni₂Ge ends, before relaxing and in one cell of its face, in Ni, Ni at 0.6 Å, Ge at 1.3 Å, Ni at 1.7 Å"], "other_endings": ["in the same DFT with Ni₂Ge ending in Ni, Ge at 0.4 Å, Ni at 1.1 Å, Ni at 1.7 Å, which ranks 0.38 J/m² behind: electron barrier 2.17 eV, hole barrier 3.19 eV, dipole −0.37 eV and work of separation 1.44 J/m², with a bare work function of 4.58 eV for Ni₂Ge and Ge–O nearest across (its joined cell's furthest atom, of O, moved 0.53 Å)", "in the same DFT with Ni₂Ge ending in Ge, Ni at 0.4 Å, Ni at 1.2 Å, Ge at 1.6 Å, which ranks 0.56 J/m² behind: electron barrier 1.67 eV, hole barrier 3.69 eV, dipole +0.45 eV and work of separation 1.29 J/m², with a bare work function of 4.89 eV for Ni₂Ge and Ge–O nearest across (its joined cell's furthest atom, of O, moved 0.81 Å)"], "bonding": "shortest distance across 1.98 Å (Ni–O, the film's atom first); contacts within 1.17 times their covalent radii and 0.7 Å of both atoms' shortest: Ni–O 15.4 per nm² at 1.98–2.12 Å, Ni–Ta 5.1 per nm² at 2.63–3.10 Å, Ni–In 2.6 per nm² at 2.72 Å, Ge–In 2.6 per nm² at 3.05 Å, Ge–Ta 2.6 per nm² at 3.07 Å", "structure": {"cell_A": [[5.162, 0.0, 0.0], [-0.112, 7.537, 0.0], [0.0, 0.0, 46.08]], "symbols": "O O Ta In O O O O In Ta O O O O Ta In O O O O In Ta O O O O Ta In O O O O In Ta O O O O Ta In O O O O In Ta O O O O Ta In O O O O In Ta O O Ge Ni Ni Ge Ni Ni Ge Ni Ni Ge Ni Ni Ge Ni Ni Ge Ni Ni Ge Ni Ni Ge Ni Ni Ge Ni Ni Ge Ni Ni Ge Ni Ni Ge Ni Ni Ge Ni Ni Ge Ni Ni Ge Ni Ni Ge Ni Ni", "substrate_atoms": 60, "positions_from_the_learned_potential_A": [[1.81, 4.59, 6.85], [1.35, 1.1, 6.8], [1.33, 2.86, 7.52], [1.6, 6.63, 7.44], [4.77, 3.23, 7.94], [3.45, 7.23, 8.07], [2.21, 2.6, 9.14], [0.58, 6.27, 9.24], [4.05, 3.44, 9.87], [4.05, 7.19, 9.8], [4.89, 1.38, 10.05], [3.11, 5.31, 10.07], [2.5, 0.03, 10.85], [0.68, 3.96, 10.92], [1.46, 5.68, 11.11], [1.49, 1.87, 11.13], [4.99, 6.63, 11.65], [3.25, 2.86, 11.81], [2.21, 5.55, 12.84], [0.52, 1.78, 13.0], [3.98, 6.56, 13.51], [4.04, 2.77, 13.53], [4.79, 4.49, 13.72], [3.1, 0.88, 13.75], [2.4, 3.12, 14.59], [0.6, 7.04, 14.62], [1.46, 1.23, 14.82], [1.4, 4.98, 14.83], [4.98, 2.21, 15.35], [3.18, 5.99, 15.51], [2.21, 1.11, 16.55], [0.41, 4.89, 16.71], [3.98, 2.12, 17.22], [3.93, 5.87, 17.24], [4.79, 0.06, 17.43], [2.99, 3.98, 17.46], [2.29, 6.22, 18.3], [0.6, 2.61, 18.33], [1.35, 4.33, 18.53], [1.4, 0.54, 18.54], [4.87, 5.31, 19.06], [3.18, 1.55, 19.22], [2.11, 4.23, 20.26], [0.41, 0.45, 20.43], [3.89, 5.25, 20.9], [3.93, 1.43, 20.93], [4.66, 3.17, 21.15], [2.88, 7.09, 21.2], [2.29, 1.78, 22.01], [0.47, 5.71, 22.07], [1.25, 7.43, 22.27], [1.31, 3.63, 22.18], [4.87, 0.88, 22.78], [3.02, 4.72, 22.89], [1.91, 7.35, 24.04], [0.29, 3.52, 24.06], [3.92, 0.83, 24.64], [3.88, 4.38, 24.51], [4.5, 6.21, 24.86], [2.75, 2.77, 24.71], [4.97, 0.83, 39.28], [2.5, 0.83, 38.83], [4.12, 2.7, 38.11], [1.72, 2.7, 37.78], [0.53, 0.81, 36.96], [3.14, 0.8, 36.4], [4.44, 2.7, 35.77], [1.63, 2.69, 35.4], [5.1, 0.82, 34.49], [2.27, 0.81, 34.13], [3.58, 2.69, 33.48], [1.0, 2.69, 32.84], [4.85, 0.81, 32.19], [2.52, 0.81, 31.81], [4.19, 2.68, 30.96], [1.86, 2.69, 30.56], [0.52, 0.8, 29.85], [3.1, 0.79, 29.3], [4.43, 2.69, 28.65], [1.56, 2.68, 28.24], [4.97, 0.8, 27.27], [2.14, 0.78, 27.0], [3.53, 2.69, 26.56], [0.9, 2.71, 25.76], [4.91, 4.6, 39.28], [2.44, 4.59, 38.83], [4.06, 6.47, 38.11], [1.67, 6.47, 37.78], [0.48, 4.58, 36.96], [3.09, 4.57, 36.4], [4.39, 6.46, 35.77], [1.58, 6.45, 35.4], [5.05, 4.59, 34.49], [2.21, 4.58, 34.13], [3.52, 6.46, 33.48], [0.94, 6.46, 32.84], [4.79, 4.58, 32.19], [2.46, 4.58, 31.81], [4.13, 6.45, 30.96], [1.8, 6.46, 30.56], [0.48, 4.56, 29.89], [3.05, 4.57, 29.3], [4.38, 6.46, 28.64], [1.52, 6.43, 28.26], [4.97, 4.59, 27.34], [2.09, 4.57, 26.92], [3.41, 6.39, 26.51], [1.06, 6.52, 25.72]], "relaxed_positions_A": [[1.81, 4.59, 6.85], [1.35, 1.1, 6.8], [1.33, 2.86, 7.52], [1.6, 6.63, 7.44], [4.77, 3.23, 7.94], [3.45, 7.23, 8.07], [2.21, 2.6, 9.14], [0.58, 6.27, 9.24], [4.05, 3.44, 9.87], [4.05, 7.19, 9.8], [4.89, 1.38, 10.05], [3.11, 5.31, 10.07], [2.5, 0.03, 10.85], [0.68, 3.96, 10.92], [1.46, 5.68, 11.11], [1.49, 1.87, 11.13], [4.99, 6.63, 11.65], [3.25, 2.86, 11.81], [2.21, 5.55, 12.84], [0.52, 1.78, 13.0], [3.98, 6.56, 13.51], [4.04, 2.77, 13.53], [4.79, 4.49, 13.72], [3.1, 0.88, 13.75], [2.4, 3.12, 14.59], [0.6, 7.04, 14.62], [1.46, 1.23, 14.82], [1.4, 4.98, 14.83], [4.98, 2.21, 15.35], [3.18, 5.99, 15.51], [2.21, 1.11, 16.55], [0.41, 4.89, 16.71], [3.98, 2.12, 17.22], [3.93, 5.87, 17.24], [4.79, 0.06, 17.43], [2.99, 3.98, 17.46], [2.29, 6.22, 18.3], [0.6, 2.61, 18.33], [1.35, 4.33, 18.53], [1.4, 0.54, 18.54], [4.87, 5.31, 19.06], [3.18, 1.55, 19.22], [2.11, 4.22, 20.24], [0.41, 0.43, 20.42], [3.89, 5.23, 20.93], [3.94, 1.4, 20.94], [4.67, 3.14, 21.14], [2.88, 7.07, 21.19], [2.29, 1.76, 22.0], [0.48, 5.69, 22.08], [1.26, 7.42, 22.3], [1.31, 3.61, 22.19], [4.88, 0.85, 22.78], [3.02, 4.67, 22.9], [1.95, 7.35, 24.03], [0.3, 3.48, 24.06], [4.0, 0.81, 24.7], [3.9, 4.33, 24.52], [4.47, 6.13, 24.87], [2.79, 2.69, 24.75], [4.87, 0.89, 39.33], [2.4, 0.88, 38.88], [4.02, 2.76, 38.16], [1.63, 2.76, 37.83], [0.43, 0.86, 37.01], [3.04, 0.86, 36.45], [4.35, 2.75, 35.82], [1.53, 2.74, 35.45], [5.01, 0.87, 34.54], [2.17, 0.86, 34.18], [3.48, 2.75, 33.53], [0.9, 2.75, 32.89], [4.75, 0.86, 32.24], [2.42, 0.86, 31.86], [4.11, 2.73, 31.01], [1.79, 2.74, 30.6], [0.45, 0.85, 29.92], [3.04, 0.85, 29.33], [4.39, 2.73, 28.72], [1.52, 2.75, 28.29], [4.88, 0.85, 27.28], [2.1, 0.84, 27.08], [3.49, 2.79, 26.62], [0.93, 2.71, 25.78], [4.81, 4.65, 39.33], [2.34, 4.65, 38.88], [3.97, 6.53, 38.16], [1.57, 6.53, 37.83], [0.38, 4.63, 37.01], [2.99, 4.63, 36.45], [4.29, 6.52, 35.82], [1.48, 6.51, 35.45], [4.95, 4.64, 34.54], [2.11, 4.63, 34.18], [3.43, 6.52, 33.53], [0.84, 6.51, 32.89], [4.69, 4.63, 32.24], [2.36, 4.63, 31.86], [4.05, 6.52, 31.0], [1.72, 6.51, 30.61], [0.41, 4.62, 29.99], [2.99, 4.62, 29.32], [4.32, 6.52, 28.7], [1.47, 6.46, 28.3], [4.92, 4.62, 27.43], [1.98, 4.63, 26.91], [3.39, 6.4, 26.56], [0.96, 6.74, 25.77]], "largest_force_eV_per_A": 0.058}, "run_times": ["structure search with the learned potential PET-MAD and D3 (108 atoms): 304 s on 16 vCPUs (AMD EPYC).", "r²SCAN+rVV10 potentials and edges of a bulk crystal in our DFT code (12 atoms): 5 s on 16 vCPUs (AMD EPYC).", "HSE06 band edges of a bulk crystal in our DFT code (12 atoms): 8 s on 16 vCPUs (AMD EPYC).", "r²SCAN+rVV10 relaxation of a slab in our DFT code, 7 runs (48 to 108 atoms): 46 to 471 s each on 16 vCPUs (AMD EPYC, Intel Xeon).", "r²SCAN+rVV10 single point of a slab in our DFT code, 7 runs (48 to 108 atoms): 31 to 365 s each on 16 vCPUs (AMD EPYC, Intel Xeon)."]}